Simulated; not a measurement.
{"material": "Pnma CaTiO₃(010) on Pbca PdS₂(001)", "family": "junctions of semiconductors and insulators", "design": {"substrate": "PdS2", "film": "CaTiO3", "fit": 1}, "method": "One abrupt interface between two stoichiometric slabs in vacuum, at 0 K, with the film strained to the substrate. Indices are on the axes of each space group's standard setting. Each crystal was relaxed beforehand in r²SCAN+rVV10 in VASP. The learned potential PET-MAD ranked its faces and endings, and with D3 chose the arrangement, and but for magnetic metals and some other magnets set the film's thinning and inner displacements and each slab's far face, which DFT holds as they are. r²SCAN+rVV10 in our DFT code (PAW, 480 eV, dipole correction) relaxed up to 6 Å on each side of the interface, and the same atoms of each slab alone, for up to three pairs of endings. The values are those of the pair with the highest work of separation less the cost of its two cuts, which is the potential's less what the bare slabs gain in DFT. Band edges are those of the unstrained bulk crystals in HSE06, plus any spin–orbit shift from r²SCAN in VASP, lined up by the atoms' potentials in each slab's middle, and followed to the interface along any field there.", "check_against_measurements": {"summary": "The valence offsets were compared with published measurements on 103 pairs, whatever face was measured, and the conduction offsets on 40, many of them derived from measured gaps. They were 0.91 and 0.93 eV off (root mean square). Half of the valence offsets were within 0.38 eV, but 19 missed by over 1 eV, and the worst by 3.9 eV. Sorted afterwards, those with a face that is said to be made neutral by a partly filled plane, or with a warning of a field, did no better than predicting no change, and those with a gap of over 6 eV were about 1.2 eV off. The work and the dipole are unchecked. About a fifth of the library was added after this comparison: most of its magnets, ordered alloys and semimetals, every crystal of over 24 atoms, and those with Pr, Nd or a noble gas.", "properties": {"valence offset": {"bar": "missed, with a mean error in a change of 0.92 eV, against a bar of 0.35 and 1.76 for predicting no change", "least_change_taken_as_resolved": "0.95 eV"}, "conduction offset": {"bar": "missed, with a mean error in a change of 0.70 eV, against a bar of 0.35 and 1.42 for predicting no change", "least_change_taken_as_resolved": "0.95 eV"}}}, "warnings": ["Nothing tests how far the two crystals would react in time, or whether this interface could be grown. Other faces, endings or oxygen contents can give very different values."], "substrate": {"formula": "PdS2", "space_group": "Pbca", "lattice_lengths_A": [5.48, 5.559, 7.543], "face": "(001)", "cells_in_the_ending": 1, "outer_planes_before_relaxing": "S₂, Pd₂ at 0.6 Å, S₂ at 1.2 Å", "on_the_relaxed_bare_face": "each element's outermost atom lies at a depth of 0.0 Å for S and 0.7 Å for Pd", "hse06_gap_eV": 0.91, "r2scan_rvv10_gap_without_spin_orbit_coupling_eV": 0.12, "spin_orbit_coupling_included": true, "bare_ionisation_energy_eV": 5.35, "bare_electron_affinity_eV": 4.44}, "film": {"formula": "CaTiO3", "space_group": "Pnma", "lattice_lengths_A": [5.444, 7.62, 5.363], "face": "(010)", "cells_in_the_ending": 1, "outer_planes_before_relaxing": "O₂, Ti₂ at 0.3 Å, O₂ at 0.6 Å, Ca₂O₂ at 2.2 Å", "on_the_relaxed_bare_face": "each element's outermost atom lies at a depth of 0.0 Å for O, 0.3 Å for Ti and 1.9 Å for Ca", "note": "The lattice lengths are the unstrained crystal's, and the bare levels the strained film's.", "hse06_gap_eV": 3.93, "r2scan_rvv10_gap_without_spin_orbit_coupling_eV": 2.82, "spin_orbit_coupling_included": false, "bare_ionisation_energy_eV": 7.6, "bare_electron_affinity_eV": 3.67}, "fit": "1 cell of CaTiO₃(010) on 1 of PdS₂(001), with [001] along [100], in 30.5 Å² and 86 atoms; the film is strained by +2.2% and +2.1% in the plane and −1.1% along its normal", "values": {"valence_offset_eV": -1.73, "conduction_offset_eV": 1.29, "work_of_separation_J_per_m2": 0.75, "shortest_distance_across_A": 2.7, "interface_dipole_eV": 0.52, "alignment": "straddling (type I), with the lower conduction edge in PdS₂ and the higher valence edge in PdS₂"}, "standard_errors": {}, "definitions": {"valence_offset_eV": "The film's valence edge less the substrate's.", "conduction_offset_eV": "The film's conduction edge less the substrate's.", "work_of_separation_J_per_m2": "The energy to part the interface into two relaxed slabs, with the film still strained.", "shortest_distance_across_A": "The shortest distance between an atom of the substrate and one of the film.", "interface_dipole_eV": "How far joining raises the film's levels against the substrate's, from where a common vacuum level puts them."}, "search": ["the learned potential PET-MAD, with D3's dispersion, relaxed 32 placings of 2 pairs of endings, and has a work of separation of 0.85 J/m² for this one", "PdS₂ ends, before relaxing and in one cell of its face, in S₂, Pd₂ at 0.6 Å, S₂ at 1.2 Å", "CaTiO₃ ends, before relaxing and in one cell of its face, in O₂, Ti₂ at 0.3 Å, O₂ at 0.6 Å, Ca₂O₂ at 2.2 Å"], "other_endings": ["in the same DFT with CaTiO₃ ending in Ca₂O₂, O₂ at 1.6 Å, Ti₂ at 1.9 Å, O₂ at 2.2 Å, which ranks 0.19 J/m² behind: valence offset −0.74 eV, conduction offset +2.28 eV, dipole −0.71 eV and work of separation 0.55 J/m², with a bare ionisation energy of 5.38 eV for CaTiO₃ and Ca–S nearest across (its joined cell's furthest atom, of Ca, moved 0.33 Å; less sure, for a field in a slab)"], "bonding": "shortest distance across 2.70 Å (Ti–S, the film's atom first); contacts within 1.17 times their covalent radii and 0.7 Å of both atoms' shortest: Ti–S 6.6 per nm² at 2.70 Å", "structure": {"cell_A": [[5.48, 0.0, 0.0], [0.0, 5.559, 0.0], [0.0, 0.0, 53.76]], "symbols": "S S Pd Pd S S S S Pd Pd S S S S Pd Pd S S S S Pd Pd S S S S Pd Pd S S S S Pd Pd S S Ca Ca O O O O Ti Ti O O Ca Ca O O O O Ti Ti O O Ca Ca O O O O Ti Ti O O Ca Ca O O O O Ti Ti O O Ca Ca O O O O Ti Ti O O", "substrate_atoms": 36, "positions_from_the_learned_potential_A": [[4.91, 4.93, 7.14], [3.31, 2.15, 7.14], [2.75, 5.54, 7.78], [5.47, 2.76, 7.79], [0.58, 0.6, 8.37], [2.16, 3.38, 8.37], [3.32, 0.61, 10.88], [4.9, 3.39, 10.88], [0.0, 0.0, 11.49], [2.74, 2.78, 11.49], [2.17, 4.95, 12.1], [0.57, 2.17, 12.1], [4.91, 4.95, 14.64], [3.31, 2.17, 14.64], [2.74, 0.0, 15.26], [0.0, 2.78, 15.26], [0.57, 0.61, 15.88], [2.17, 3.39, 15.88], [3.31, 0.61, 18.41], [4.91, 3.39, 18.41], [0.0, 0.0, 19.03], [2.74, 2.78, 19.03], [2.17, 4.95, 19.65], [0.57, 2.17, 19.65], [4.91, 4.95, 22.18], [3.31, 2.17, 22.18], [2.74, 5.56, 22.78], [0.0, 2.78, 22.78], [0.58, 0.62, 23.41], [2.16, 3.4, 23.41], [3.34, 0.76, 26.01], [4.92, 3.54, 26.01], [0.01, 0.14, 26.64], [2.77, 2.92, 26.64], [2.17, 5.08, 27.21], [0.61, 2.3, 27.21], [2.88, 2.91, 46.38], [5.4, 0.14, 46.39], [3.16, 5.21, 46.62], [5.11, 2.43, 46.62], [1.16, 4.2, 45.07], [1.63, 1.42, 45.07], [0.03, 2.71, 44.82], [2.77, 5.48, 44.82], [4.35, 0.95, 44.47], [3.92, 3.73, 44.47], [2.79, 2.38, 42.83], [5.48, 5.16, 42.83], [2.33, 5.47, 42.87], [0.45, 2.69, 42.87], [3.94, 3.79, 41.32], [4.33, 1.01, 41.32], [2.76, 5.38, 41.01], [0.02, 2.59, 41.01], [1.59, 1.4, 40.7], [1.2, 4.18, 40.7], [2.72, 2.82, 39.13], [0.06, 0.04, 39.12], [3.19, 5.26, 39.12], [5.07, 2.48, 39.12], [1.19, 4.18, 37.55], [1.59, 1.4, 37.55], [0.02, 2.59, 37.24], [2.76, 5.37, 37.24], [4.33, 1.01, 36.93], [3.93, 3.79, 36.93], [2.81, 2.37, 35.36], [5.46, 5.15, 35.36], [2.33, 5.49, 35.36], [0.45, 2.71, 35.35], [3.91, 3.82, 33.82], [4.36, 1.04, 33.82], [2.74, 5.25, 33.49], [0.05, 2.47, 33.49], [1.6, 1.46, 33.17], [1.19, 4.24, 33.17], [2.71, 2.78, 31.46], [0.08, 5.55, 31.46], [3.2, 5.29, 31.62], [5.07, 2.51, 31.62], [1.27, 4.03, 30.01], [1.52, 1.25, 30.02], [5.42, 2.75, 29.8], [2.85, 5.53, 29.8], [4.25, 1.06, 29.53], [4.02, 3.83, 29.53]], "relaxed_positions_A": [[4.91, 4.93, 7.14], [3.31, 2.15, 7.14], [2.75, 5.54, 7.78], [5.47, 2.76, 7.79], [0.58, 0.6, 8.37], [2.16, 3.38, 8.37], [3.32, 0.61, 10.88], [4.9, 3.39, 10.88], [0.0, 0.0, 11.49], [2.74, 2.78, 11.49], [2.17, 4.95, 12.1], [0.57, 2.17, 12.1], [4.91, 4.95, 14.64], [3.31, 2.17, 14.64], [2.74, 0.0, 15.26], [0.0, 2.78, 15.26], [0.57, 0.61, 15.88], [2.17, 3.39, 15.88], [3.31, 0.61, 18.41], [4.91, 3.39, 18.41], [0.0, 0.0, 19.03], [2.74, 2.78, 19.03], [2.17, 4.95, 19.65], [0.57, 2.17, 19.65], [4.91, 4.95, 22.18], [3.31, 2.17, 22.18], [2.74, 5.56, 22.8], [0.0, 2.78, 22.8], [0.58, 0.62, 23.42], [2.16, 3.4, 23.42], [3.33, 0.74, 25.97], [4.92, 3.52, 25.97], [0.0, 0.11, 26.63], [2.77, 2.89, 26.63], [2.17, 5.06, 27.2], [0.6, 2.28, 27.2], [2.87, 2.89, 46.35], [5.4, 0.11, 46.35], [3.16, 5.19, 46.59], [5.1, 2.4, 46.59], [1.16, 4.18, 45.04], [1.62, 1.4, 45.04], [0.03, 2.68, 44.78], [2.77, 5.46, 44.78], [4.34, 0.92, 44.44], [3.92, 3.7, 44.44], [2.79, 2.36, 42.8], [5.48, 5.14, 42.79], [2.33, 5.45, 42.84], [0.45, 2.67, 42.84], [3.93, 3.76, 41.29], [4.33, 0.98, 41.28], [2.76, 5.35, 40.98], [0.02, 2.57, 40.98], [1.59, 1.38, 40.67], [1.2, 4.16, 40.67], [2.72, 2.8, 39.09], [0.06, 0.02, 39.09], [3.19, 5.23, 39.09], [5.07, 2.45, 39.09], [1.19, 4.16, 37.51], [1.59, 1.38, 37.52], [0.02, 2.57, 37.21], [2.76, 5.35, 37.21], [4.33, 0.99, 36.9], [3.93, 3.76, 36.9], [2.8, 2.35, 35.32], [5.46, 5.12, 35.32], [2.33, 5.47, 35.32], [0.45, 2.69, 35.32], [3.92, 3.8, 33.79], [4.35, 1.02, 33.79], [2.74, 5.23, 33.47], [0.04, 2.45, 33.47], [1.58, 1.43, 33.12], [1.2, 4.21, 33.12], [2.68, 2.78, 31.43], [0.11, 5.56, 31.43], [3.22, 5.26, 31.57], [5.04, 2.49, 31.57], [1.24, 4.02, 29.97], [1.54, 1.24, 29.97], [5.39, 2.72, 29.77], [2.87, 5.5, 29.77], [4.28, 1.0, 29.44], [3.98, 3.78, 29.43]], "largest_force_eV_per_A": 0.034}, "run_times": ["structure search with the learned potential PET-MAD and D3 (86 atoms): 245 s on 16 vCPUs (AMD EPYC).", "r²SCAN+rVV10 potentials and edges of a bulk crystal in our DFT code, 2 runs (12 to 20 atoms): 5 to 10 s each on 16 vCPUs (AMD EPYC).", "HSE06 band edges of a bulk crystal in our DFT code (12 atoms): 8 s on 16 vCPUs (AMD EPYC).", "HSE06 band edges of a bulk crystal in our DFT code (20 atoms): 12 s on 60 vCPUs (AMD EPYC).", "r²SCAN+rVV10 relaxation of a slab in our DFT code, 5 runs (36 to 86 atoms): 41 to 539 s each on 16 vCPUs (AMD EPYC, Intel Xeon).", "r²SCAN+rVV10 single point of a slab in our DFT code, 5 runs (36 to 86 atoms): 16 to 104 s each on 16 vCPUs (AMD EPYC, Intel Xeon)."]}